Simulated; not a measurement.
{"material": "I4/m Ba₂CaWO₆(110) on I4/mmm Sr₂TiO₄(001)", "family": "junctions of semiconductors and insulators", "design": {"substrate": "Sr2TiO4", "film": "Ba2CaWO6", "fit": 1}, "method": "One abrupt interface between two stoichiometric slabs in vacuum, at 0 K, with the film strained to the substrate. Indices are on the axes of each space group's standard setting. Each crystal was relaxed beforehand in r²SCAN+rVV10 in VASP. The learned potential PET-MAD ranked its faces and endings, and with D3 chose the arrangement, and but for magnetic metals and some other magnets set the film's thinning and inner displacements and each slab's far face, which DFT holds as they are. r²SCAN+rVV10 in our DFT code (PAW, 480 eV, dipole correction) relaxed up to 6 Å on each side of the interface, and the same atoms of each slab alone, for up to three pairs of endings. The values are those of the pair with the highest work of separation less the cost of its two cuts, which is the potential's less what the bare slabs gain in DFT. Band edges are those of the unstrained bulk crystals in HSE06, plus any spin–orbit shift from r²SCAN in VASP, lined up by the atoms' potentials in each slab's middle, and followed to the interface along any field there.", "check_against_measurements": {"summary": "The valence offsets were compared with published measurements on 103 pairs, whatever face was measured, and the conduction offsets on 40, many of them derived from measured gaps. They were 0.91 and 0.93 eV off (root mean square). Half of the valence offsets were within 0.38 eV, but 19 missed by over 1 eV, and the worst by 3.9 eV. Sorted afterwards, those with a face that is said to be made neutral by a partly filled plane, or with a warning of a field, did no better than predicting no change, and those with a gap of over 6 eV were about 1.2 eV off. The work and the dipole are unchecked. About a fifth of the library was added after this comparison: most of its magnets, ordered alloys and semimetals, every crystal of over 24 atoms, and those with Pr, Nd or a noble gas.", "properties": {"valence offset": {"bar": "missed, with a mean error in a change of 0.92 eV, against a bar of 0.35 and 1.76 for predicting no change", "least_change_taken_as_resolved": "0.95 eV"}, "conduction offset": {"bar": "missed, with a mean error in a change of 0.70 eV, against a bar of 0.35 and 1.42 for predicting no change", "least_change_taken_as_resolved": "0.95 eV"}}}, "known_limit": "Our DFT code often warns that a k-mesh, which is shifted off Γ, lacks the crystal's symmetry. For 107 bulk crystals with that warning, the HSE06 gaps were within 0.1 eV of VASP's. Its effect on the slabs is untested.", "warnings": ["Nothing tests how far the two crystals would react in time, or whether this interface could be grown. Other faces, endings or oxygen contents can give very different values."], "substrate": {"formula": "Sr2TiO4", "space_group": "I4/mmm", "lattice_lengths_A": [3.881, 3.881, 12.579], "face": "(001)", "cells_in_the_ending": 1, "outer_planes_before_relaxing": "SrO, TiO₂ at 2.0 Å", "on_the_relaxed_bare_face": "each element's outermost atom lies at a depth of 0.0 Å for O, 0.2 Å for Sr and 1.9 Å for Ti", "hse06_gap_eV": 3.53, "r2scan_rvv10_gap_without_spin_orbit_coupling_eV": 2.43, "spin_orbit_coupling_included": true, "bare_ionisation_energy_eV": 4.86, "bare_electron_affinity_eV": 1.32}, "film": {"formula": "Ba2CaWO6", "space_group": "I4/m", "lattice_lengths_A": [5.925, 5.925, 8.382], "face": "(110)", "cells_in_the_ending": 1, "outer_planes_before_relaxing": "CaWO₄, Ba₂O at 2.1 Å, O at 2.3 Å", "on_the_relaxed_bare_face": "each element's outermost atom lies at a depth of 0.0 Å for O, 0.0 Å for Ca, 0.4 Å for W and 2.1 Å for Ba", "note": "The lattice lengths are the unstrained crystal's, and the bare levels the strained film's.", "hse06_gap_eV": 4.25, "r2scan_rvv10_gap_without_spin_orbit_coupling_eV": 3.27, "spin_orbit_coupling_included": true, "bare_ionisation_energy_eV": 6.54, "bare_electron_affinity_eV": 2.29}, "fit": "2 cells of Ba₂CaWO₆(110) on 5 of Sr₂TiO₄(001), with [001] along [2-10], in 75.3 Å² and 205 atoms; the film is strained by +3.6% and +3.5% in the plane and −1.4% along its normal", "values": {"valence_offset_eV": -0.32, "conduction_offset_eV": 0.4, "work_of_separation_J_per_m2": 1.14, "shortest_distance_across_A": 1.92, "interface_dipole_eV": 1.37, "alignment": "straddling (type I), with the lower conduction edge in Sr₂TiO₄ and the higher valence edge in Sr₂TiO₄"}, "standard_errors": {}, "definitions": {"valence_offset_eV": "The film's valence edge less the substrate's.", "conduction_offset_eV": "The film's conduction edge less the substrate's.", "work_of_separation_J_per_m2": "The energy to part the interface into two relaxed slabs, with the film still strained.", "shortest_distance_across_A": "The shortest distance between an atom of the substrate and one of the film.", "interface_dipole_eV": "How far joining raises the film's levels against the substrate's, from where a common vacuum level puts them."}, "search": ["the learned potential PET-MAD, with D3's dispersion, relaxed 32 placings of 2 pairs of endings, and has a work of separation of 1.13 J/m² for this one", "Sr₂TiO₄ ends, before relaxing and in one cell of its face, in SrO, TiO₂ at 2.0 Å", "Ba₂CaWO₆ ends, before relaxing and in one cell of its face, in CaWO₄, Ba₂O at 2.1 Å, O at 2.3 Å"], "other_endings": ["in the same DFT with Ba₂CaWO₆ ending in Ba₂O, O at 0.3 Å, CaWO₄ at 2.3 Å, which ranks 0.43 J/m² behind: valence offset −0.47 eV, conduction offset +0.24 eV, dipole +0.17 eV and work of separation 0.70 J/m², with a bare ionisation energy of 5.50 eV for Ba₂CaWO₆ and O–Sr nearest across (its joined cell's furthest atom, of Ba, moved 0.76 Å)"], "bonding": "shortest distance across 1.92 Å (W–O, the film's atom first); contacts within 1.17 times their covalent radii and 0.7 Å of both atoms' shortest: W–O 1.3 per nm² at 1.92 Å, Ca–O 2.7 per nm² at 2.39–2.51 Å, O–Sr 9.3 per nm² at 2.53–2.80 Å, W–Sr 1.3 per nm² at 3.18 Å, Ca–Sr 1.3 per nm² at 3.19 Å", "structure": {"cell_A": [[3.881, 7.763, 0.0], [-7.763, 3.881, 0.0], [0.0, 0.0, 51.2]], "symbols": "O Sr Ti O O Sr O O Sr Ti O O Sr O O Sr Ti O O Sr O O Sr Ti O O Sr O O Sr Ti O O Sr O O Sr Ti O O Sr O O Sr Ti O O Sr O O Sr Ti O O Sr O O Sr Ti O O Sr O O Sr Ti O O Sr O O Sr Ti O O Sr O O Sr Ti O O Sr O O Sr Ti O O Sr O O Sr Ti O O Sr O O Sr Ti O O Sr O O Ba Ba O O Ca W O O O O Ba Ba O O Ca W O O O O Ba Ba O O Ca W O O O O Ba Ba O O Ca W O O O O Ba Ba O O Ca W O O O O Ba Ba O O Ca W O O O O Ba Ba O O Ca W O O O O Ba Ba O O Ca W O O O O Ba Ba O O Ca W O O O O Ba Ba O O Ca W O O O", "substrate_atoms": 105, "positions_from_the_learned_potential_A": [[-3.89, 3.88, 6.82], [-1.94, 5.83, 6.98], [-3.88, 3.89, 8.76], [-1.94, 3.88, 8.77], [-3.88, 5.82, 8.77], [-1.94, 5.82, 10.61], [-3.89, 3.88, 10.77], [-1.94, 5.82, 13.08], [-3.88, 3.88, 13.24], [-1.94, 5.82, 15.07], [-3.88, 5.82, 15.07], [-1.94, 3.88, 15.07], [-3.88, 3.88, 16.9], [-1.94, 5.82, 17.06], [-3.84, 3.94, 19.37], [-1.93, 5.8, 19.58], [-3.83, 3.84, 21.46], [-1.91, 3.87, 21.55], [-3.87, 5.8, 21.47], [-1.92, 6.18, 23.25], [-0.12, 8.06, 23.32], [-3.89, 7.76, 6.82], [-1.94, 9.71, 6.98], [-3.88, 7.77, 8.76], [-1.94, 7.76, 8.77], [-3.88, 9.7, 8.77], [-1.94, 9.71, 10.61], [-3.89, 7.76, 10.77], [-1.94, 9.7, 13.08], [-3.88, 7.76, 13.24], [-1.94, 9.7, 15.07], [-3.88, 9.7, 15.07], [-1.94, 7.76, 15.07], [-3.88, 7.76, 16.9], [-1.94, 9.7, 17.06], [-3.88, 7.72, 19.33], [-1.9, 9.65, 19.52], [-3.92, 7.76, 21.35], [-1.94, 7.78, 21.31], [-3.91, 9.76, 21.25], [-2.12, 9.74, 23.14], [-4.02, 3.54, 23.25], [3.87, 7.76, 6.82], [-5.82, 5.83, 6.98], [-7.76, 3.89, 8.76], [-5.83, 3.88, 8.77], [-0.0, 1.94, 8.77], [-5.82, 5.82, 10.61], [3.88, 7.76, 10.77], [-5.82, 5.82, 13.08], [-7.76, 3.88, 13.24], [-5.82, 5.82, 15.07], [0.0, 1.94, 15.07], [-5.82, 3.88, 15.07], [-7.76, 3.88, 16.9], [-5.82, 5.82, 17.06], [-0.04, 0.13, 19.34], [-5.74, 5.84, 19.55], [-0.01, 0.03, 21.15], [-5.88, 3.88, 21.38], [0.0, 1.9, 21.54], [-5.65, 5.59, 23.35], [-3.91, 7.91, 23.19], [-0.01, 3.88, 6.82], [1.95, 5.83, 6.98], [0.0, 3.89, 8.76], [1.94, 3.88, 8.77], [-0.0, 5.82, 8.77], [1.94, 5.82, 10.61], [-0.0, 3.88, 10.77], [1.94, 5.82, 13.08], [0.0, 3.88, 13.24], [1.94, 5.82, 15.07], [0.0, 5.82, 15.07], [-5.82, 7.76, 15.07], [0.0, 3.88, 16.9], [1.94, 5.82, 17.06], [-0.06, 3.87, 19.46], [1.83, 5.77, 19.54], [0.04, 3.87, 21.53], [1.94, 3.88, 21.27], [0.01, 5.83, 21.53], [1.97, 5.82, 23.18], [3.76, 7.53, 23.69], [-0.01, 7.76, 6.82], [-1.94, 1.95, 6.98], [0.0, 7.77, 8.76], [1.94, 7.76, 8.77], [-0.0, 9.7, 8.77], [-1.94, 1.94, 10.61], [-0.0, 7.76, 10.77], [-1.94, 1.94, 13.08], [0.0, 7.76, 13.24], [-1.94, 1.94, 15.07], [-3.88, 1.94, 15.07], [1.94, 7.76, 15.07], [0.0, 7.76, 16.9], [-1.94, 1.94, 17.06], [0.04, 7.65, 19.38], [-1.94, 2.05, 19.54], [0.01, 7.83, 21.39], [1.96, 7.8, 21.45], [-3.87, 1.94, 21.14], [-1.86, 1.92, 23.35], [0.31, 3.8, 23.47], [0.23, 8.95, 44.38], [-1.46, 2.27, 44.04], [-5.14, 4.61, 44.05], [3.31, 7.38, 44.07], [-2.47, 10.3, 42.4], [1.56, 3.43, 42.24], [3.57, 7.28, 42.2], [2.69, 5.53, 42.16], [0.55, 1.27, 42.2], [1.82, 8.14, 41.94], [-3.98, 11.07, 40.29], [-5.22, 4.37, 40.1], [-1.32, 2.46, 40.1], [-0.5, 9.28, 39.97], [1.38, 8.36, 38.17], [3.52, 7.29, 38.07], [1.58, 3.41, 38.07], [0.71, 1.67, 38.05], [2.46, 5.16, 38.1], [-2.11, 10.11, 37.97], [-0.25, 9.22, 36.17], [-1.34, 2.43, 36.01], [-5.21, 4.39, 36.01], [3.4, 7.32, 35.85], [-2.5, 10.3, 34.04], [1.58, 3.41, 33.94], [3.52, 7.29, 33.94], [2.65, 5.55, 33.92], [0.51, 1.28, 33.97], [1.77, 8.17, 33.84], [3.64, 7.28, 32.04], [-5.22, 4.37, 31.88], [-1.33, 2.45, 31.88], [-0.48, 9.26, 31.72], [1.4, 8.33, 29.91], [3.54, 7.28, 29.84], [1.62, 3.4, 29.81], [0.73, 1.66, 29.76], [2.47, 5.18, 29.82], [-2.11, 10.06, 29.68], [-0.3, 9.02, 27.9], [-1.33, 2.24, 27.85], [-5.37, 4.31, 27.75], [3.58, 7.36, 27.56], [-2.48, 10.25, 25.69], [-0.28, 9.02, 25.65], [3.63, 7.42, 25.62], [2.55, 5.78, 25.63], [-7.02, 5.22, 25.73], [1.98, 8.42, 25.62], [-5.6, 7.01, 44.38], [-3.4, 8.1, 44.04], [0.68, 6.55, 44.05], [-2.51, 5.44, 44.07], [-0.53, 4.47, 42.4], [-0.38, 9.25, 42.24], [-2.25, 5.34, 42.2], [-3.13, 3.59, 42.16], [-1.39, 7.09, 42.2], [-4.0, 6.2, 41.94], [-2.04, 5.25, 40.29], [0.6, 6.31, 40.1], [-3.26, 8.29, 40.1], [1.44, 3.45, 39.97], [-4.44, 6.42, 38.17], [-2.3, 5.35, 38.07], [-0.36, 9.23, 38.07], [-1.23, 7.49, 38.05], [-3.37, 3.22, 38.1], [-0.17, 4.29, 37.97], [1.69, 3.39, 36.17], [-3.28, 8.25, 36.01], [0.61, 6.33, 36.01], [-2.42, 5.38, 35.85], [-0.56, 4.48, 34.04], [-0.36, 9.23, 33.94], [-2.3, 5.35, 33.94], [-3.17, 3.61, 33.92], [-1.43, 7.1, 33.97], [-4.05, 6.23, 33.84], [-2.19, 5.33, 32.04], [0.6, 6.31, 31.88], [-3.27, 8.27, 31.88], [1.46, 3.44, 31.72], [-4.45, 6.42, 30.09], [-2.29, 5.33, 29.87], [-0.37, 9.19, 29.81], [-1.2, 7.43, 29.87], [-3.36, 3.15, 29.78], [-0.13, 4.28, 29.68], [-5.92, 7.27, 27.89], [-3.33, 8.47, 27.67], [0.74, 6.39, 27.83], [-3.06, 5.77, 27.82], [-0.69, 4.48, 26.47], [1.2, 3.64, 25.71], [-2.42, 5.25, 26.24], [-3.08, 3.49, 26.23], [-1.44, 6.87, 25.84], [-3.71, 5.76, 25.05]], "relaxed_positions_A": [[-3.89, 3.88, 6.82], [-1.94, 5.83, 6.98], [-3.88, 3.89, 8.76], [-1.94, 3.88, 8.77], [-3.88, 5.82, 8.77], [-1.94, 5.82, 10.61], [-3.89, 3.88, 10.77], [-1.94, 5.82, 13.08], [-3.88, 3.88, 13.24], [-1.94, 5.82, 15.07], [-3.88, 5.82, 15.07], [-1.94, 3.88, 15.07], [-3.88, 3.88, 16.9], [-1.94, 5.82, 17.06], [-3.85, 3.94, 19.37], [-1.93, 5.8, 19.56], [-3.83, 3.84, 21.45], [-1.91, 3.87, 21.54], [-3.87, 5.8, 21.46], [-1.91, 6.16, 23.24], [-0.12, 8.06, 23.33], [-3.89, 7.76, 6.82], [-1.94, 9.71, 6.98], [-3.88, 7.77, 8.76], [-1.94, 7.76, 8.77], [-3.88, 9.7, 8.77], [-1.94, 9.71, 10.61], [-3.89, 7.76, 10.77], [-1.94, 9.7, 13.08], [-3.88, 7.76, 13.24], [-1.94, 9.7, 15.07], [-3.88, 9.7, 15.07], [-1.94, 7.76, 15.07], [-3.88, 7.76, 16.9], [-1.94, 9.7, 17.06], [-3.88, 7.72, 19.33], [-1.91, 9.65, 19.51], [-3.92, 7.75, 21.35], [-1.94, 7.78, 21.3], [-3.92, 9.76, 21.25], [-2.12, 9.74, 23.12], [-4.01, 3.54, 23.24], [3.87, 7.76, 6.82], [-5.82, 5.83, 6.98], [-7.76, 3.89, 8.76], [-5.83, 3.88, 8.77], [-0.0, 1.94, 8.77], [-5.82, 5.82, 10.61], [3.88, 7.76, 10.77], [-5.82, 5.82, 13.08], [-7.76, 3.88, 13.24], [-5.82, 5.82, 15.07], [0.0, 1.94, 15.07], [-5.82, 3.88, 15.07], [-7.76, 3.88, 16.9], [-5.82, 5.82, 17.06], [-0.03, 0.13, 19.33], [-5.74, 5.84, 19.54], [-0.01, 0.02, 21.14], [-5.88, 3.89, 21.38], [-0.0, 1.9, 21.52], [-5.65, 5.59, 23.33], [-3.91, 7.91, 23.19], [-0.01, 3.88, 6.82], [1.95, 5.83, 6.98], [0.0, 3.89, 8.76], [1.94, 3.88, 8.77], [-0.0, 5.82, 8.77], [1.94, 5.82, 10.61], [-0.0, 3.88, 10.77], [1.94, 5.82, 13.08], [0.0, 3.88, 13.24], [1.94, 5.82, 15.07], [0.0, 5.82, 15.07], [-5.82, 7.76, 15.07], [0.0, 3.88, 16.9], [1.94, 5.82, 17.06], [-0.05, 3.87, 19.45], [1.84, 5.77, 19.53], [0.04, 3.87, 21.51], [1.94, 3.88, 21.27], [0.01, 5.83, 21.52], [1.97, 5.81, 23.17], [3.76, 7.54, 23.71], [-0.01, 7.76, 6.82], [-1.94, 1.95, 6.98], [0.0, 7.77, 8.76], [1.94, 7.76, 8.77], [-0.0, 9.7, 8.77], [-1.94, 1.94, 10.61], [-0.0, 7.76, 10.77], [-1.94, 1.94, 13.08], [0.0, 7.76, 13.24], [-1.94, 1.94, 15.07], [-3.88, 1.94, 15.07], [1.94, 7.76, 15.07], [0.0, 7.76, 16.9], [-1.94, 1.94, 17.06], [0.04, 7.65, 19.37], [-1.94, 2.04, 19.53], [0.01, 7.83, 21.37], [1.96, 7.79, 21.45], [-3.86, 1.93, 21.14], [-1.87, 1.93, 23.33], [0.31, 3.81, 23.47], [0.22, 8.96, 44.38], [-1.47, 2.28, 44.03], [-5.15, 4.62, 44.04], [3.31, 7.39, 44.07], [-2.48, 10.3, 42.39], [1.55, 3.43, 42.24], [3.56, 7.28, 42.19], [2.68, 5.53, 42.16], [0.54, 1.27, 42.19], [1.81, 8.14, 41.93], [-3.99, 11.08, 40.29], [-5.23, 4.38, 40.09], [-1.33, 2.47, 40.09], [-0.51, 9.28, 39.96], [1.37, 8.36, 38.17], [3.51, 7.3, 38.07], [1.57, 3.42, 38.07], [0.7, 1.67, 38.04], [2.45, 5.16, 38.09], [-2.12, 10.11, 37.96], [-0.25, 9.22, 36.16], [-1.35, 2.44, 36.0], [-5.22, 4.39, 36.0], [3.39, 7.33, 35.84], [-2.51, 10.3, 34.04], [1.57, 3.41, 33.94], [3.51, 7.3, 33.94], [2.64, 5.55, 33.91], [0.51, 1.28, 33.96], [1.76, 8.17, 33.83], [3.63, 7.28, 32.03], [-5.23, 4.38, 31.87], [-1.34, 2.45, 31.87], [-0.49, 9.27, 31.71], [1.4, 8.33, 29.92], [3.53, 7.28, 29.83], [1.62, 3.4, 29.8], [0.73, 1.66, 29.76], [2.47, 5.18, 29.83], [-2.11, 10.06, 29.68], [-0.3, 9.02, 27.9], [-1.32, 2.23, 27.85], [-5.38, 4.3, 27.74], [3.57, 7.36, 27.56], [-2.5, 10.25, 25.69], [-0.28, 9.01, 25.64], [3.62, 7.42, 25.61], [2.54, 5.79, 25.63], [-7.03, 5.22, 25.74], [1.98, 8.43, 25.63], [-5.6, 7.02, 44.38], [-3.41, 8.1, 44.03], [0.67, 6.56, 44.04], [-2.52, 5.45, 44.07], [-0.54, 4.48, 42.39], [-0.39, 9.25, 42.24], [-2.26, 5.34, 42.19], [-3.14, 3.59, 42.16], [-1.4, 7.1, 42.19], [-4.01, 6.2, 41.93], [-2.04, 5.25, 40.29], [0.59, 6.32, 40.09], [-3.27, 8.29, 40.09], [1.43, 3.46, 39.96], [-4.45, 6.42, 38.17], [-2.31, 5.36, 38.07], [-0.37, 9.24, 38.07], [-1.24, 7.49, 38.04], [-3.38, 3.22, 38.09], [-0.18, 4.29, 37.96], [1.69, 3.4, 36.16], [-3.29, 8.26, 36.0], [0.6, 6.33, 36.0], [-2.43, 5.38, 35.84], [-0.57, 4.48, 34.04], [-0.37, 9.24, 33.94], [-2.31, 5.36, 33.94], [-3.18, 3.61, 33.91], [-1.44, 7.1, 33.96], [-4.06, 6.23, 33.83], [-2.2, 5.34, 32.03], [0.59, 6.32, 31.87], [-3.28, 8.28, 31.87], [1.45, 3.44, 31.71], [-4.46, 6.43, 30.09], [-2.29, 5.34, 29.86], [-0.38, 9.19, 29.81], [-1.2, 7.43, 29.87], [-3.37, 3.16, 29.78], [-0.14, 4.28, 29.68], [-5.93, 7.28, 27.89], [-3.33, 8.47, 27.66], [0.75, 6.39, 27.82], [-3.09, 5.78, 27.81], [-0.7, 4.48, 26.48], [1.18, 3.65, 25.69], [-2.43, 5.25, 26.24], [-3.08, 3.49, 26.26], [-1.45, 6.88, 25.89], [-3.68, 5.74, 25.02]], "largest_force_eV_per_A": 0.048}, "notes_on_the_results": {"warnings": ["In the slab of Ba₂CaWO₆, the elements' potentials have shifted from the bulk's by amounts that differ by 0.52 eV, and their mean places its edges."]}, "run_times": ["structure search with the learned potential PET-MAD and D3 (205 atoms): 646 s on 16 vCPUs (AMD EPYC).", "r²SCAN+rVV10 potentials and edges of a bulk crystal in our DFT code, 2 runs (7 to 10 atoms): 4 to 16 s each on 16 vCPUs (AMD EPYC, Intel Xeon).", "HSE06 band edges of a bulk crystal in our DFT code, 2 runs (7 to 10 atoms): 5 to 11 s each on 16 vCPUs (AMD EPYC).", "r²SCAN+rVV10 relaxation of a slab in our DFT code, 5 runs (100 to 205 atoms): 54 to 375 s each on 16 vCPUs (AMD EPYC).", "r²SCAN+rVV10 single point of a slab in our DFT code, 2 runs (205 atoms): 256 to 305 s each on 60 vCPUs (AMD EPYC, Intel Xeon).", "r²SCAN+rVV10 single point of a slab in our DFT code, 3 runs (100 to 105 atoms): 106 to 120 s each on 16 vCPUs (AMD EPYC)."]}